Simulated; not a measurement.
{"property": "how strain changes a point defect's energies", "host": "monoclinic HfO2", "formula": "HfO2", "defect": "Mn on a site of Hf", "symbol": "Mn_Hf", "method": "Plane-wave PAW DFT, in a supercell of 144 sites with one k-point away from Γ, Gaussian smearing of 0.01 eV and no symmetry, at 0 K and without vibrations, dispersion or spin–orbit coupling. Each charge starts from its own lowest site, structure and spin, which a search of many sites, rebonded shapes and random moves had found in r²SCAN and HSE06, without strain. HSE06 relaxed the atoms to 0.005 eV/Å without strain, and to 0.01 at each strain of the series. DD-r²SCAN and r²SCAN each moved the atoms again, without strain. Each method has its own lattice and elastic constants, and its cutoff's middle is 510 eV in HSE06, 570 eV in DD-r²SCAN and 570 eV in r²SCAN. DD-r²SCAN is a dielectric-dependent global hybrid on r²SCAN, whose 22.0% of exact exchange is the inverse of r²SCAN's optical permittivity. Each relaxed cell was searched for lower electronic states, with an open shell's net spin held. A strained one starts from the unstrained structure and magnetic order, so another form may come lower under strain. Dipoles come from the stress less the perfect supercell's, averaged over the defect's own symmetry. Charged formation energies have Kumagai and Oba's correction, with r²SCAN's static permittivity and its slope in the strain. Their dipoles take the band edge's own slope, in place of the program's estimated offset.", "known_error": "Against measurements, and as a share of their mean size, HSE06 missed the volumes of 12 dopants in Si, Ge, GaAs and diamond by 20% on average, the pressure shifts of 16 levels in Si, Ge, GaAs and InP by 19%, and the traceless dipoles of 6 defects in Si and diamond by 26%, with every clear sign right. Most of those levels' shifts are largely the band's own. No other host was checked, and so no oxide or nitride.", "definitions": "Strain and stress are positive in tension. The conventional cell's a lies along x and its b in the plane of x and y, and tensors are listed as xx, yy, zz, yz, xz and xy. The elastic dipole is minus the formation energy's slope in the strain, with the atoms' chemical potentials fixed. The relaxation volume is that energy's slope in the pressure, where 1 Å³ is 6.24 meV/GPa. It's the crystal's change of volume at a fixed number of sites. An atom's listed neighbours are only its nearest, and may leave out bonds that are over about a tenth longer. A charged defect's values depend on where its electrons go, and have the Fermi level tied to the valence band's top unless they name the conduction band. Where a strain splits either edge, dipoles and slopes take its mean, while the series takes the highest valence state and the lowest conduction one. Under biaxial strain the crystal is a film on the named plane with a free face, and under uniaxial stress a bar along the named direction with free sides, both by linear elasticity. The values hold only for the printed form and its copies under the host's symmetry. Any form on an unlike site or along an unlike bond wasn't strained, though it can lie close in energy and have slopes of the other sign.", "notes": ["By the search it can also take the charge +1 and +2, at which it wasn't strained.", "All the methods share a supercell and k-point that needn't have the host's symmetry. Where an unpaired electron has nearly equal orbitals to choose from, that can pick one or turn the dipole.", "At a biaxial strain of -2% in HSE06, the charge -1 may have changed its form, as an atom moved 0.20 Å and its energy is 22 meV lower than the stresses account for."], "host_crystal": {"space_group": "P2_1/c", "a_b_c_Å": {"HSE06": [5.127, 5.174, 5.302], "DD-r²SCAN": [5.102, 5.164, 5.274], "r²SCAN": [5.113, 5.182, 5.295]}, "β_in_HSE06_degrees": 99.6, "volume_per_atom_Å3": {"HSE06": 11.56, "DD-r²SCAN": 11.42, "r²SCAN": 11.53}, "bulk_modulus_GPa": {"HSE06": 209, "DD-r²SCAN": 202, "r²SCAN": 195}, "elastic_constants_in_HSE06_GPa": {"C11": 358, "C12": 180, "C13": 107, "C15": 45, "C22": 421, "C23": 174, "C25": -9, "C33": 305, "C35": 2, "C44": 97, "C46": -11, "C55": 101, "C66": 141}, "band_gap_eV": {"HSE06": 5.72, "DD-r²SCAN": 6.59, "r²SCAN": 4.59}, "gap_under_pressure_meV_per_GPa": {"HSE06": 0.4, "DD-r²SCAN": 7.8, "r²SCAN": 5.4}, "dipole_to_add_per_unit_charge_for_the_conduction_band_in_HSE06_eV": [0.9, 1.7, -2.1, 0.0, -2.7, 0.0]}, "states": [{"charge": 0, "net_spin_μB": 3, "structure_in_HSE06": {"point_group_within_0.04_Å": "1", "in_words": "One Mn has 6 O at 1.83 to 2.16 Å, and lies 0.29 Å from a site of Hf, which in the perfect crystal has 7 neighbours at a mean 2.15 Å. The largest moments, in μB, are 2.96 on Mn.", "nearest_atoms_Å": ["Mn 0.00 0.00 0.00", "O -1.54 -1.00 -0.06", "O -0.62 0.70 -1.59", "O -0.92 1.42 0.91", "O 1.11 -1.40 -0.94", "O 1.59 1.12 -0.64", "O 0.76 -1.23 1.60"]}, "Bader_charges_and_volumes_in_HSE06": "Mn +2.06 e and 7.2 Å³; the perfect host's Hf +2.77 e and 9.8 Å³; the perfect host's O -1.39 e and 12.5 Å³", "elastic_dipole_eV": {"HSE06": [-7.7, -13.4, -4.4, 0.9, 2.8, 5.7], "DD-r²SCAN": [-7.5, -14.2, -3.8, 1.0, 2.6, 5.9], "r²SCAN": [-6.8, -13.1, -3.5, 1.0, 2.4, 5.6]}, "relaxation_volume_Å3": {"HSE06": -5.6, "DD-r²SCAN": -5.2, "r²SCAN": -5.0}, "slopes_of_the_formation_energy": {"meV_per_%_of_biaxial_strain": {"(0 0 1)": {"HSE06": 179, "DD-r²SCAN": 189, "r²SCAN": 173}}, "meV_per_%_of_strain_under_uniaxial_stress": {"[1 0 0]": {"HSE06": 33, "DD-r²SCAN": 28, "r²SCAN": 26}}}}, {"charge": -1, "net_spin_μB": 4, "structure_in_HSE06": {"point_group_within_0.04_Å": "1", "in_words": "One Mn has 2 O at 1.88 to 1.92 Å and 4 O at 2.10 to 2.26 Å, and lies 0.25 Å from a site of Hf, which in the perfect crystal has 7 neighbours at a mean 2.15 Å. The largest moments, in μB, are 3.73 on Mn.", "nearest_atoms_Å": ["Mn 0.00 0.00 0.00", "O 1.59 -0.99 0.10", "O 0.65 0.73 1.65", "O -1.61 1.14 0.72", "O -0.76 -1.28 -1.54", "O 1.05 1.61 -0.95", "O -1.27 -1.54 1.06"]}, "Bader_charges_and_volumes_in_HSE06": "Mn +1.90 e and 8.2 Å³", "elastic_dipole_eV": {"HSE06": [1.6, -4.2, -1.4, -3.1, -0.4, -0.7], "DD-r²SCAN": [1.8, -4.7, -0.2, -2.8, -0.4, -0.5], "r²SCAN": [1.7, -4.3, -0.4, -2.5, -0.2, -0.4]}, "relaxation_volume_Å3": {"HSE06": -0.3, "DD-r²SCAN": 0.4, "r²SCAN": 0.2}, "relaxation_volume_with_the_Fermi_level_at_the_conduction_band_Å3": {"HSE06": -0.4, "DD-r²SCAN": -0.8, "r²SCAN": -0.6}, "slopes_of_the_formation_energy": {"meV_per_%_of_biaxial_strain": {"(0 0 1)": {"HSE06": 11, "DD-r²SCAN": 27, "r²SCAN": 22}}, "meV_per_%_of_strain_under_uniaxial_stress": {"[1 0 0]": {"HSE06": -36, "DD-r²SCAN": -39, "r²SCAN": -35}}}}, {"charge": -2, "net_spin_μB": 5, "structure_in_HSE06": {"point_group_within_0.04_Å": "1", "in_words": "One Mn has 7 O at 2.08 to 2.44 Å, and lies on a site of Hf, which in the perfect crystal has 7 neighbours at a mean 2.15 Å. The largest moments, in μB, are 4.56 on Mn.", "nearest_atoms_Å": ["Mn 0.00 0.00 0.00", "O 1.75 -1.08 0.32", "O 1.13 1.61 -0.75", "O -0.75 -1.47 -1.48", "O 0.71 0.72 1.98", "O -1.22 -1.58 1.23", "O -1.72 1.21 1.05", "O -1.27 1.16 -1.73"]}, "Bader_charges_and_volumes_in_HSE06": "Mn +1.56 e and 9.7 Å³", "elastic_dipole_eV": {"HSE06": [10.9, 2.9, 1.6, 0.0, -0.3, 0.4], "DD-r²SCAN": [11.9, 2.5, 3.5, 0.1, -0.6, 0.4], "r²SCAN": [10.8, 2.0, 2.6, 0.1, -0.4, 0.3]}, "relaxation_volume_Å3": {"HSE06": 4.3, "DD-r²SCAN": 5.6, "r²SCAN": 5.0}, "relaxation_volume_with_the_Fermi_level_at_the_conduction_band_Å3": {"HSE06": 4.1, "DD-r²SCAN": 3.1, "r²SCAN": 3.2}, "slopes_of_the_formation_energy": {"meV_per_%_of_biaxial_strain": {"(0 0 1)": {"HSE06": -125, "DD-r²SCAN": -113, "r²SCAN": -104}}, "meV_per_%_of_strain_under_uniaxial_stress": {"[1 0 0]": {"HSE06": -98, "DD-r²SCAN": -109, "r²SCAN": -100}}}}], "levels": [{"transition": "(0/-1)", "above_the_valence_band_eV": {"HSE06": 1.91, "DD-r²SCAN": 2.29, "r²SCAN": 1.77}, "growth_of_its_distance_from_the_valence_band_meV_per_GPa": {"HSE06": 33, "DD-r²SCAN": 35, "r²SCAN": 33}, "growth_of_its_distance_from_the_conduction_band_meV_per_GPa": {"HSE06": -33, "DD-r²SCAN": -27, "r²SCAN": -27}}, {"transition": "(-1/-2)", "above_the_valence_band_eV": {"HSE06": 2.84, "DD-r²SCAN": 3.21, "r²SCAN": 2.44}, "growth_of_its_distance_from_the_valence_band_meV_per_GPa": {"HSE06": 29, "DD-r²SCAN": 33, "r²SCAN": 30}, "growth_of_its_distance_from_the_conduction_band_meV_per_GPa": {"HSE06": -28, "DD-r²SCAN": -25, "r²SCAN": -24}}], "agreement_of_the_methods": "Each of the defect's volumes and slopes has 3 methods. Of the 14 that aren't close to zero, they agree on every sign, and their range is a median 16% of the largest size. They agree on the order of the charges' volumes.", "series_in_HSE06": {"hydrostatic_pressure": {"volume_change_%": [-1.5, 0.0, 1.5], "pressure_GPa": [3.05, 0.0, -3.16], "band_gap_eV": [5.732, 5.718, 5.723], "charge_0": {"change_in_formation_energy_meV": [-106, 0, 111], "mean_distance_from_Mn_to_its_5_nearest_O_Å": [1.927, 1.933, 1.941]}, "charge_-1": {"change_in_formation_energy_meV": [1, 0, 12], "mean_distance_from_Mn_to_its_3_nearest_O_Å": [1.961, 1.967, 1.969]}, "charge_-2": {"change_in_formation_energy_meV": [97, 0, -75], "mean_distance_from_Mn_to_its_4_nearest_O_Å": [2.15, 2.157, 2.166]}, "(0/-1)_above_the_valence_band_eV": [2.019, 1.912, 1.814], "(-1/-2)_above_the_valence_band_eV": [2.936, 2.84, 2.753]}, "biaxial_strain_on_(0 0 1)": {"strain_%": [-2.0, -1.0, 0.0, 1.0, 2.0], "stress_GPa": [-8.91, -4.41, 0.0, 4.24, 8.28], "volume_change_per_unit_strain": 1.08, "band_gap_eV": [5.882, 5.782, 5.718, 5.67, 5.63], "rise_of_the_valence_top_beyond_its_mean_slope_meV": [-37, -8, 0, -7, -28], "charge_0": {"change_in_formation_energy_meV": [-398, -190, 0, 168, 315], "mean_distance_from_Mn_to_its_5_nearest_O_Å": [1.914, 1.924, 1.933, 1.943, 1.952]}, "charge_-1": {"change_in_formation_energy_meV": [-76, -17, 0, 6, 1], "mean_distance_from_Mn_to_its_3_nearest_O_Å": [1.985, 1.953, 1.967, 1.977, 1.987]}, "charge_-2": {"change_in_formation_energy_meV": [282, 131, 0, -121, -233], "mean_distance_from_Mn_to_its_4_nearest_O_Å": [2.131, 2.144, 2.157, 2.169, 2.181]}, "(0/-1)_above_the_valence_band_eV": [2.234, 2.085, 1.912, 1.75, 1.599], "(-1/-2)_above_the_valence_band_eV": [3.199, 2.988, 2.84, 2.713, 2.606]}, "uniaxial_stress_along_[1 0 0]": {"strain_%": [-1.0, 0.0, 1.0], "stress_GPa": [-2.48, 0.0, 2.59], "volume_change_per_unit_strain": 0.49, "band_gap_eV": [5.737, 5.718, 5.7], "charge_0": {"change_in_formation_energy_meV": [-31, 0, 34], "mean_distance_from_Mn_to_its_5_nearest_O_Å": [1.93, 1.933, 1.937]}, "charge_-1": {"change_in_formation_energy_meV": [35, 0, -37], "mean_distance_from_Mn_to_its_3_nearest_O_Å": [1.957, 1.967, 1.976]}, "charge_-2": {"change_in_formation_energy_meV": [98, 0, -100], "mean_distance_from_Mn_to_its_4_nearest_O_Å": [2.158, 2.157, 2.157]}, "(0/-1)_above_the_valence_band_eV": [1.978, 1.912, 1.842], "(-1/-2)_above_the_valence_band_eV": [2.903, 2.84, 2.777]}}, "run_times": ["HSE06 relaxation and search for lower states of the perfect supercell, in the DFT code (144 atoms): 42 s on one H200.", "HSE06 relaxation and search for lower states, in the DFT code, 4 runs (144 atoms): 38 to 55 s each on one H200.", "HSE06 relaxations and searches for lower states under strain of the perfect supercell, in the DFT code, 2 runs (144 atoms): 76 to 92 s each on one H200.", "HSE06 relaxations and searches for lower states under strain of the perfect supercell, in the DFT code (144 atoms): 138 s on one H100.", "HSE06 relaxations and searches for lower states under strain, in the DFT code, 3 runs (144 atoms): 239 to 302 s each on one H200.", "DD-r²SCAN relaxation and search for lower states of the perfect supercell, in the DFT code (144 atoms): 56 s on one H200.", "DD-r²SCAN relaxation and search for lower states, in the DFT code, 3 runs (144 atoms): 54 to 60 s each on one H200.", "r²SCAN relaxation and search for lower states of the perfect supercell, in the DFT code (144 atoms): 178 s on 16 vCPUs (AMD EPYC).", "r²SCAN relaxation and search for lower states, in the DFT code, 3 runs (144 atoms): 243 to 290 s each on 16 vCPUs (AMD EPYC, Intel Xeon)."]}